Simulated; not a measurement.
{"series": "The size of Ru on a site of In in crystals with a gap, at the charge +1", "what_changes": "the host", "about": "These values are gathered from the members' own records, and the series may have further members that aren't given here. A pair of members is compared in the methods that have both. The methods disagree on it if two put it in opposite orders, each by more than any stated margin, and it's otherwise too close to tell if one is within that margin. Signs are counted likewise. A percentage is null where the mean size is within the margin. Agreement between methods doesn't show that they're right.", "quantities": [{"quantity": "the relaxation volume with the Fermi level tied to the conduction band's edge, in Å³", "methods_and_checks": ["Plane-wave PAW DFT, from supercells' stresses, with each method on its own lattice. Against measurements, and as a share of their mean size, HSE06 missed the volumes of 12 dopants in Si, Ge, GaAs and diamond by 20% on average, the pressure shifts of 16 levels in Si, Ge, GaAs and InP by 19%, and the traceless dipoles of 6 defects in Si and diamond by 26%, with every clear sign right. Most of those levels' shifts are largely the band's own. No other host was checked, and so no oxide or nitride."], "members": [{"member": "bixbyite In2O3", "HSE06": -0.1, "DD-r²SCAN": 0.0, "r²SCAN": -0.1}, {"member": "zinc-blende InP", "HSE06": -2.0, "DD-r²SCAN": -1.7, "r²SCAN": -2.2}], "agreement": {"margin": 0.7, "all methods": {"on_each_member's_sign": {"agree": 1, "disagree": 0, "too_close_to_tell": 1}, "on_each_pair's_order": {"agree": 1, "disagree": 0}}, "DD-r²SCAN against HSE06": {"on_each_member's_sign": {"agree": 1, "disagree": 0, "too_close_to_tell": 1}, "on_each_pair's_order": {"agree": 1, "disagree": 0}, "mean_difference": 0.2, "mean_absolute_difference_as_percent_of_the_mean_size": 19.0, "mean_absolute_difference_in_changes_between_members_as_percent_of_their_mean_size": 10.5}, "r²SCAN against HSE06": {"on_each_member's_sign": {"agree": 1, "disagree": 0, "too_close_to_tell": 1}, "on_each_pair's_order": {"agree": 1, "disagree": 0}, "mean_difference": -0.1, "mean_absolute_difference_as_percent_of_the_mean_size": 9.5, "mean_absolute_difference_in_changes_between_members_as_percent_of_their_mean_size": 10.5}}}]}